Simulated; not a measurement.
{"series": "Selective deposition: each precursor on a layer of Et₂S₂ [diethyl disulfide] on bare W(110)", "what_changes": "the precursor", "about": "These values are gathered from the members' own records, and the series may have further members that aren't given here. A pair of members is compared in the methods that have both. The methods disagree on it if two put it in opposite orders, each by more than any stated margin, and it's otherwise too close to tell if one is within that margin. Signs are counted likewise. A percentage is null where the mean size is within the margin. Agreement between methods doesn't show that they're right.", "quantities": [{"quantity": "the whole precursor's adsorption energy on the full layer, in eV", "methods_and_checks": ["Plane-wave PAW DFT on slabs in the DFT code. Learned potentials proposed the structures, r²SCAN+rVV10 converged them, and any other method is a single point on those. Energies have no zero-point terms. Each member has the fastest of its searched reactions, by transition-state theory at 250 °C and 10 Pa, so the sort can change along the series. A product can fall back until its by-product leaves, or until a further step uses it up, which is assumed to take a second. An H atom that splits off an arriving molecule on a metal is assumed not to return. The layer is one packing in a small periodic cell, on an ideal slab, and a missing molecule repeats in every cell. A real layer has a range of gaps, and boundaries and dirt, and can spread aside to make room. A co-reactant can also change it, as by hydrolysing a silane's remaining ligands. So these numbers don't say whether a real film grows. No barrier in a layer has been checked against a measurement. Forty cases on layers were searched again, from another seed and with twice the effort. In r²SCAN+rVV10, 76 bound states moved by 0.06 eV on average (5% of the binding), and three were lower by 0.2 to 0.9 eV. 126 reactions' tops moved by 0.15 eV (13% of their mean distance from the gas's level): 12 were lower by 0.2 to 1.3 eV, and 14 higher by 0.2 to 1.0. So the fastest rate at 250 °C moved over a hundredfold on 17 of 75 faces. Both searches share their potentials and their rules for sites, and can miss the same path. These are calculated steps on ideal slabs, and no forecast of whether or where a film grows, even where the methods agree. A rule that we built on such steps called 22 of 50 published cases of selective deposition rightly (44%), where always saying “no selectivity” gets 25."], "members": [{"member": "Hf(NMe₂)₄ [tetrakis(dimethylamido)hafnium]", "r²SCAN+rVV10": -0.73, "rev-vdW-DF2": -0.62, "optB88-vdW": -0.94}, {"member": "HfCl₄ [hafnium tetrachloride]", "r²SCAN+rVV10": -0.45, "rev-vdW-DF2": -0.43, "optB88-vdW": -0.62}]}, {"quantity": "the energy of the fastest reaction's top on the full layer, from the reactants, in eV", "methods_and_checks": ["Plane-wave PAW DFT on slabs in the DFT code. Learned potentials proposed the structures, r²SCAN+rVV10 converged them, and any other method is a single point on those. Energies have no zero-point terms. Each member has the fastest of its searched reactions, by transition-state theory at 250 °C and 10 Pa, so the sort can change along the series. A product can fall back until its by-product leaves, or until a further step uses it up, which is assumed to take a second. An H atom that splits off an arriving molecule on a metal is assumed not to return. The layer is one packing in a small periodic cell, on an ideal slab, and a missing molecule repeats in every cell. A real layer has a range of gaps, and boundaries and dirt, and can spread aside to make room. A co-reactant can also change it, as by hydrolysing a silane's remaining ligands. So these numbers don't say whether a real film grows. No barrier in a layer has been checked against a measurement. Forty cases on layers were searched again, from another seed and with twice the effort. In r²SCAN+rVV10, 76 bound states moved by 0.06 eV on average (5% of the binding), and three were lower by 0.2 to 0.9 eV. 126 reactions' tops moved by 0.15 eV (13% of their mean distance from the gas's level): 12 were lower by 0.2 to 1.3 eV, and 14 higher by 0.2 to 1.0. So the fastest rate at 250 °C moved over a hundredfold on 17 of 75 faces. Both searches share their potentials and their rules for sites, and can miss the same path. These are calculated steps on ideal slabs, and no forecast of whether or where a film grows, even where the methods agree. A rule that we built on such steps called 22 of 50 published cases of selective deposition rightly (44%), where always saying “no selectivity” gets 25."], "members": [{"member": "Hf(NMe₂)₄ [tetrakis(dimethylamido)hafnium]", "note": "Hf(NMe₂)₄ → C₈H₂₃HfN₄* + H*, by C–H scission. Its product has a HfC₈H₂₃N₄ with no bond to the face or the layer. Whether that would stay wasn't calculated. Somewhere on its path inhibitors have moved across the face, with no barrier calculated for that.", "r²SCAN+rVV10": 0.94, "rev-vdW-DF2": 1.07, "optB88-vdW": 0.77}, {"member": "HfCl₄ [hafnium tetrachloride]", "note": "[C₂H₅S]* + HfCl₄ → Cl* + [C₂H₅S]HfCl₃, where the inhibitor's group is in square brackets. Its top is a constrained structure, and no saddle.", "r²SCAN+rVV10": 0.15, "rev-vdW-DF2": 0.21, "optB88-vdW": 0.11}]}, {"quantity": "the whole precursor's adsorption energy on the layer with one molecule missing, in eV", "methods_and_checks": ["Plane-wave PAW DFT on slabs in the DFT code. Learned potentials proposed the structures, r²SCAN+rVV10 converged them, and any other method is a single point on those. Energies have no zero-point terms. Each member has the fastest of its searched reactions, by transition-state theory at 250 °C and 10 Pa, so the sort can change along the series. A product can fall back until its by-product leaves, or until a further step uses it up, which is assumed to take a second. An H atom that splits off an arriving molecule on a metal is assumed not to return. The layer is one packing in a small periodic cell, on an ideal slab, and a missing molecule repeats in every cell. A real layer has a range of gaps, and boundaries and dirt, and can spread aside to make room. A co-reactant can also change it, as by hydrolysing a silane's remaining ligands. So these numbers don't say whether a real film grows. No barrier in a layer has been checked against a measurement. Forty cases on layers were searched again, from another seed and with twice the effort. In r²SCAN+rVV10, 76 bound states moved by 0.06 eV on average (5% of the binding), and three were lower by 0.2 to 0.9 eV. 126 reactions' tops moved by 0.15 eV (13% of their mean distance from the gas's level): 12 were lower by 0.2 to 1.3 eV, and 14 higher by 0.2 to 1.0. So the fastest rate at 250 °C moved over a hundredfold on 17 of 75 faces. Both searches share their potentials and their rules for sites, and can miss the same path. These are calculated steps on ideal slabs, and no forecast of whether or where a film grows, even where the methods agree. A rule that we built on such steps called 22 of 50 published cases of selective deposition rightly (44%), where always saying “no selectivity” gets 25."], "members": [{"member": "Hf(NMe₂)₄ [tetrakis(dimethylamido)hafnium]", "r²SCAN+rVV10": -0.91, "rev-vdW-DF2": -0.79, "optB88-vdW": -1.13}, {"member": "HfCl₄ [hafnium tetrachloride]", "note": "It binds more strongly beyond a barrier to its entry.", "r²SCAN+rVV10": -0.61, "rev-vdW-DF2": -0.5, "optB88-vdW": -0.71}]}, {"quantity": "the energy of the fastest reaction's top on the layer with one molecule missing, from the reactants, in eV", "methods_and_checks": ["Plane-wave PAW DFT on slabs in the DFT code. Learned potentials proposed the structures, r²SCAN+rVV10 converged them, and any other method is a single point on those. Energies have no zero-point terms. Each member has the fastest of its searched reactions, by transition-state theory at 250 °C and 10 Pa, so the sort can change along the series. A product can fall back until its by-product leaves, or until a further step uses it up, which is assumed to take a second. An H atom that splits off an arriving molecule on a metal is assumed not to return. The layer is one packing in a small periodic cell, on an ideal slab, and a missing molecule repeats in every cell. A real layer has a range of gaps, and boundaries and dirt, and can spread aside to make room. A co-reactant can also change it, as by hydrolysing a silane's remaining ligands. So these numbers don't say whether a real film grows. No barrier in a layer has been checked against a measurement. Forty cases on layers were searched again, from another seed and with twice the effort. In r²SCAN+rVV10, 76 bound states moved by 0.06 eV on average (5% of the binding), and three were lower by 0.2 to 0.9 eV. 126 reactions' tops moved by 0.15 eV (13% of their mean distance from the gas's level): 12 were lower by 0.2 to 1.3 eV, and 14 higher by 0.2 to 1.0. So the fastest rate at 250 °C moved over a hundredfold on 17 of 75 faces. Both searches share their potentials and their rules for sites, and can miss the same path. These are calculated steps on ideal slabs, and no forecast of whether or where a film grows, even where the methods agree. A rule that we built on such steps called 22 of 50 published cases of selective deposition rightly (44%), where always saying “no selectivity” gets 25."], "members": [{"member": "Hf(NMe₂)₄ [tetrakis(dimethylamido)hafnium]", "note": "Hf(NMe₂)₄ → C₈H₂₃HfN₄* + H*, by C–H scission.", "r²SCAN+rVV10": -0.29, "rev-vdW-DF2": -0.08, "optB88-vdW": -0.36}, {"member": "HfCl₄ [hafnium tetrachloride]", "note": "HfCl₄ → HfCl₄*, between the inhibitors. Its top is a constrained structure, and no saddle. Somewhere on its path inhibitors have moved across the face, with no barrier calculated for that.", "r²SCAN+rVV10": -0.66, "rev-vdW-DF2": -0.48, "optB88-vdW": -0.71}]}]}